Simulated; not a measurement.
{"formula": "Fr2TaSCl5", "space_group": "I4mm", "property": "Bader charges", "method": {"name": "r²SCAN+rVV10, with Bader's analysis of the density", "program": "our DFT code", "known_error": "In our tests on over 100 crystals, our DFT code's and VASP's mean charges of an element differed by 0.01 e in the median, and by about 0.3 e at most, in perchlorates, where our DFT code's match a calculation with all the electrons."}, "notes": ["Sites are numbered by element in the order of the structure's list, and are given only where an element's atoms differ by 0.05 e or more.", "A Bader charge is not an oxidation state: in a salt it's usually smaller, and in an alloy it also counts how the atoms share the space.", "Our own script averages the atoms' charges, and gives any maximum of the density on a bond between two like atoms of a non-metal or metalloid to those atoms.", "The values leave out spin–orbit coupling.", "The remaining notes are on the crystal's structure and ground state.", "Nearly all the compounds of Fr from which the hull is built are copies of like elements' compounds, so a missing competing phase is likelier than usual.", "The gap of a halide in r²SCAN+rVV10 is typically 25 to 35% too narrow, by our tests."], "structure": {"cell": {"a": 7.264, "c": 10.622}, "sites": [["Fr", "4b", 0, 0.5, 0], ["Ta", "2a", 0, 0, 0.2295], ["S", "2a", 0, 0, 0.022], ["Cl", "2a", 0, 0, 0.4733], ["Cl", "8c", 0.2331, 0.2331, 0.2527]], "relaxed_in": "r²SCAN+rVV10", "starting_structure": "a guess, made by putting other elements into another crystal's structure, with its cell estimated from like compounds, by learned potentials and a fit to DFT's volumes"}, "values": {"mean_charges_e": {"Fr": 0.89, "Ta": 2.44, "S": -0.85, "Cl": -0.67}, "charges_of_unlike_sites_e": {"Cl1": -0.74, "Cl2": -0.66}, "mean_basin_volumes_Å3": {"Fr": 39.5, "Ta": 11.4, "S": 32.7, "Cl": 31.0}}, "ground_state": {"method": "r²SCAN+rVV10", "program": "our DFT code", "energy_above_hull_meV_per_atom": 0, "magnetic_order": "none"}, "run_times": {"this_property": ["Our DFT code, r²SCAN+rVV10 single point with Bader charges (9 atoms, 5×5×5 k-mesh): 59 s on 4 vCPUs (Intel Xeon)."]}}